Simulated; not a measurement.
{"series": "Bi clusters on Rh(111)", "what_changes": "the number of atoms", "about": "These values are gathered from the members' own records, and the series may have further members that aren't given here. A pair of members is compared in the methods that have both. The methods disagree on it if two put it in opposite orders, each by more than any stated margin, and it's otherwise too close to tell if one is within that margin. Signs are counted likewise. A percentage is null where the mean size is within the margin. Agreement between methods doesn't show that they're right.", "quantities": [{"quantity": "binding of the last atom, against a lone adatom, in eV", "methods_and_checks": ["Slab DFT in our DFT code, on the lowest flat and heaped clusters that a search with learned potentials and DFT found. Each semilocal method relaxed those, and any hybrid's or VASP's values are single points. A positive binding is a gain. One that breaks or much stretches a bond of the slab counts as reacted, and is used only where no other was found, or where most clusters react. A cluster is heaped if an atom sits on top of others, or stands over 1.2 Å above one and clearly further from the slab, so an upright one counts. Any other is called flat, and can be tilted, puckered or even three-dimensional. Either may be a saddle. This method missed our own marks against measurements. In r²SCAN+rVV10, dimers' binding on metals had a median error of 47% (0.09 eV; always guessing the measured median gives 34%), too strong in 6 of 14, with the right sign in 10 of 11 changes over 0.1 eV. Lone atoms' binding, nearly all on metals, had a median error of 26% (0.53 eV; always guessing the measured median gives 15%), too strong in 21 of 26, with the right sign in 48 of 62 changes over 0.1 eV. Whether the flat cluster of six is the lower gave the observed wetting in 50 of 59 pairs, and wrongly said 'wets' in 9 and 'does not wet' in 0, while guessing that metals alone are wetted gets 50. No nitride, silica or passivated face was among these. The search can miss a form's lowest cluster, and the slab, its mesh or a sheet's cell can be too small. A search of twice the effort from another seed, on 25 random pairs whose surface mostly stays intact, ended over 0.1 eV lower for 8 of 129 structures and as much higher for 1 (by at most 1.2 eV, or 11% of that one's binding against free atoms). It found 6 forms that the first hadn't, and missed 3. With a denser mesh (and a metal one layer thicker) or a wider sheet, the binding per atom of 12 clusters of four against free atoms moved by at most 0.09 eV (2%). Heaped less flat moved by at most 0.11 eV (10% of its mean size), but for one case whose new search missed the lowest heap, by 2.0 eV."], "members": [{"member": "2 atoms", "note": "Its own record lists doubts.", "PBEsol": 0.02, "r²SCAN+rVV10": 0.02, "RPBE": 0.0}, {"member": "3 atoms", "note": "Its own record lists doubts.", "PBEsol": -0.03}, {"member": "4 atoms", "note": "Its own record lists doubts.", "PBEsol": -0.09}, {"member": "5 atoms", "note": "Its own record lists doubts.", "PBEsol": -0.2, "r²SCAN+rVV10": -0.18, "RPBE": -0.25}], "agreement": {"margin": 0.05, "all methods": {"on_each_member's_sign": {"agree": 1, "disagree": 0, "too_close_to_tell": 1}, "on_each_pair's_order": {"agree": 1, "disagree": 0}}, "r²SCAN+rVV10 against PBEsol": {"on_each_member's_sign": {"agree": 1, "disagree": 0, "too_close_to_tell": 1}, "on_each_pair's_order": {"agree": 1, "disagree": 0}, "mean_difference": 0.01, "mean_absolute_difference_as_percent_of_the_mean_size": 9.1, "mean_absolute_difference_in_changes_between_members_as_percent_of_their_mean_size": 9.1}, "RPBE against PBEsol": {"on_each_member's_sign": {"agree": 1, "disagree": 0, "too_close_to_tell": 1}, "on_each_pair's_order": {"agree": 1, "disagree": 0}, "mean_difference": -0.035, "mean_absolute_difference_as_percent_of_the_mean_size": 31.8, "mean_absolute_difference_in_changes_between_members_as_percent_of_their_mean_size": 13.6}}}, {"quantity": "heaped less flat, for the whole cluster (positive if flat is lower), in eV", "methods_and_checks": ["Slab DFT in our DFT code, on the lowest flat and heaped clusters that a search with learned potentials and DFT found. Each semilocal method relaxed those, and any hybrid's or VASP's values are single points. A positive binding is a gain. One that breaks or much stretches a bond of the slab counts as reacted, and is used only where no other was found, or where most clusters react. A cluster is heaped if an atom sits on top of others, or stands over 1.2 Å above one and clearly further from the slab, so an upright one counts. Any other is called flat, and can be tilted, puckered or even three-dimensional. Either may be a saddle. This method missed our own marks against measurements. In r²SCAN+rVV10, dimers' binding on metals had a median error of 47% (0.09 eV; always guessing the measured median gives 34%), too strong in 6 of 14, with the right sign in 10 of 11 changes over 0.1 eV. Lone atoms' binding, nearly all on metals, had a median error of 26% (0.53 eV; always guessing the measured median gives 15%), too strong in 21 of 26, with the right sign in 48 of 62 changes over 0.1 eV. Whether the flat cluster of six is the lower gave the observed wetting in 50 of 59 pairs, and wrongly said 'wets' in 9 and 'does not wet' in 0, while guessing that metals alone are wetted gets 50. No nitride, silica or passivated face was among these. The search can miss a form's lowest cluster, and the slab, its mesh or a sheet's cell can be too small. A search of twice the effort from another seed, on 25 random pairs whose surface mostly stays intact, ended over 0.1 eV lower for 8 of 129 structures and as much higher for 1 (by at most 1.2 eV, or 11% of that one's binding against free atoms). It found 6 forms that the first hadn't, and missed 3. With a denser mesh (and a metal one layer thicker) or a wider sheet, the binding per atom of 12 clusters of four against free atoms moved by at most 0.09 eV (2%). Heaped less flat moved by at most 0.11 eV (10% of its mean size), but for one case whose new search missed the lowest heap, by 2.0 eV."], "members": [{"member": "4 atoms", "note": "Its own record lists doubts.", "PBEsol": 3.38, "r²SCAN+rVV10": 3.58, "RPBE": 2.92}, {"member": "5 atoms", "note": "Its own record lists doubts.", "PBEsol": 2.92, "r²SCAN+rVV10": 3.15, "RPBE": 2.55}], "agreement": {"margin": 0.05, "all methods": {"on_each_member's_sign": {"agree": 2, "disagree": 0}, "on_each_pair's_order": {"agree": 1, "disagree": 0}}, "r²SCAN+rVV10 against PBEsol": {"on_each_member's_sign": {"agree": 2, "disagree": 0}, "on_each_pair's_order": {"agree": 1, "disagree": 0}, "mean_difference": 0.215, "mean_absolute_difference_as_percent_of_the_mean_size": 6.8, "mean_absolute_difference_in_changes_between_members_as_percent_of_their_mean_size": 6.5}, "RPBE against PBEsol": {"on_each_member's_sign": {"agree": 2, "disagree": 0}, "on_each_pair's_order": {"agree": 1, "disagree": 0}, "mean_difference": -0.415, "mean_absolute_difference_as_percent_of_the_mean_size": 13.2, "mean_absolute_difference_in_changes_between_members_as_percent_of_their_mean_size": 19.6}}}]}